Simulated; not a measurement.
{"material": "I4/mmm Pa(110) on R-3 CrI₃(0001)", "family": "metals on semiconductors and insulators", "design": {"substrate": "CrI3", "film": "Pa", "fit": 1}, "method": "One abrupt interface between two stoichiometric slabs in vacuum, at 0 K, with the film strained to the substrate. Indices are on the axes of each space group's standard setting. Each crystal was relaxed beforehand in r²SCAN+rVV10 in VASP. The learned potential PET-MAD ranked its faces and endings, and with D3 chose the arrangement, and but for magnetic metals and some other magnets set the film's thinning and inner displacements and each slab's far face, which DFT holds as they are. r²SCAN+rVV10 in our DFT code (PAW, 480 eV, dipole correction) relaxed up to 6 Å on each side of the interface, and the same atoms of each slab alone, for up to three pairs of endings. The values are those of the pair with the highest work of separation less the cost of its two cuts, which is the potential's less what the bare slabs gain in DFT. Band edges are those of the unstrained bulk crystals in HSE06, plus any spin–orbit shift from r²SCAN in VASP, lined up by the atoms' potentials in each slab's middle, and followed to the interface along any field there.", "check_against_measurements": {"summary": "The barriers were compared with published measurements on 249 pairs, whatever face was measured and with a pair's two barriers related by its measured gap, and were 0.45 eV off for electrons and 0.53 for holes (root mean square), with the largest misses on wide gaps. Their differences between two substrates under one metal beat predicting none, though for electrons only narrowly without the gaps of over 5 eV, but those between two metals on one substrate didn't: they were 0.44 eV off against 0.38, though 70% of those measured at 0.2 eV or more had the right sign. The works were compared with those of 62 pairs, mostly from liquid drops on ceramics or glass and then raised by 28% (the median by which the solid metals' calculated surface energies exceed their liquids' measured surface tensions), and were 0.76 J/m² too high on average, most of all on nitrides, SiC and diamond, and their differences were worse than predicting none (1.04 against 0.54 J/m²). The dipole is unchecked. Where two metals' barriers were calculated to differ by 0.65 eV or more, the measured difference was typically a third of that, so a ranking of metals is the calculation's, and may not hold in real contacts. The 25 electron barriers that were calculated at 0.6 eV or less, with 1.5 eV or more for holes, were 0.5 eV too low on average. About a fifth of the library was added after this comparison: most of its magnets, ordered alloys and semimetals, every crystal of over 24 atoms, and those with Pr, Nd or a noble gas. Eleven electron barriers with those metals, seven of them Cr's, were then 0.77 eV off, or 0.43 without Cr on BN, which was 2.2 eV too low. Three more were stopped unfinished.", "properties": {"electron barrier": {"bar": "missed, with an error in a change of substrate of 0.63 eV, against a bar of 0.40 and 1.31 for predicting no change", "least_change_taken_as_resolved": "0.65 eV"}, "hole barrier": {"bar": "missed, with an error in a change of substrate of 0.80 eV, against a bar of 0.40 and 1.71 for predicting no change", "least_change_taken_as_resolved": "0.8 eV"}}, "failed": {"a barrier's change between two metals on one substrate": "an error of 0.44 eV, against a bar of 0.40 and 0.38 for predicting no change", "work of separation": "an error in a change of 1.04 J/m², against a bar of 0.45 and 0.54 for predicting no change"}}, "known_limit": "Against measurements of liquid metals on crystals with a gap, this method's works of separation did worse than predicting no change. They are those of ideal, clean faces, and can be many times the measured ones, above all on diamond, SiC and nitrides. Our DFT code often warns that a k-mesh, which is shifted off Γ, lacks the crystal's symmetry. For 107 bulk crystals with that warning, the HSE06 gaps were within 0.1 eV of VASP's. Its effect on the slabs is untested.", "warnings": ["HSE06 can miss a magnet's gap by over 1 eV. It makes those of iron(III)'s and chromium(III)'s oxides too wide, and those of manganese(II)'s compounds too narrow.", "Nothing tests how far the two crystals would react in time, or whether this interface could be grown. Other faces, endings or oxygen contents can give very different values."], "caution": "Some of these results are doubtful; see the notes after them.", "substrate": {"formula": "CrI3", "space_group": "R-3", "lattice_lengths_A": [6.891, 6.891, 19.985], "face": "(0001)", "cells_in_the_ending": 1, "outer_planes_before_relaxing": "I₃, Cr₂ at 1.6 Å", "on_the_relaxed_bare_face": "each element's outermost atom lies at a depth of 0.0 Å for I and 1.6 Å for Cr", "hse06_gap_eV": 1.48, "r2scan_rvv10_gap_without_spin_orbit_coupling_eV": 1.33, "spin_orbit_coupling_included": true, "bare_ionisation_energy_eV": 5.97, "bare_electron_affinity_eV": 4.49}, "film": {"formula": "Pa", "space_group": "I4/mmm", "lattice_lengths_A": [3.911, 3.911, 3.18], "face": "(110)", "cells_in_the_ending": 1, "outer_planes_before_relaxing": "Pa, Pa at 2.8 Å", "note": "The lattice lengths are the unstrained crystal's, and the bare levels the strained film's.", "bare_work_function_eV": 3.57}, "fit": "13 cells of Pa(110) on 3 of CrI₃(0001), with [3-3-5] along [01-10], in 123.4 Å² and 161 atoms; the film is strained by +4.1% and +3.7% in the plane and −3.6% along its normal", "values": {"electron_barrier_eV": 0.71, "hole_barrier_eV": 0.77, "work_of_separation_J_per_m2": 1.14, "shortest_distance_across_A": 3.12, "interface_dipole_eV": -1.63}, "standard_errors": {}, "definitions": {"electron_barrier_eV": "The substrate's conduction edge less the Fermi level.", "hole_barrier_eV": "The Fermi level less the substrate's valence edge.", "work_of_separation_J_per_m2": "The energy to part the interface into two relaxed slabs, with the film still strained.", "shortest_distance_across_A": "The shortest distance between an atom of the substrate and one of the film.", "interface_dipole_eV": "How far joining raises the film's levels against the substrate's, from where a common vacuum level puts them."}, "search": ["the learned potential PET-MAD, with D3's dispersion, relaxed 32 placings, and has a work of separation of 0.76 J/m² for this one", "CrI₃ ends, before relaxing and in one cell of its face, in I₃, Cr₂ at 1.6 Å", "the potential has no spin, and was given Al in place of Cr", "in the search, magnetic CrI₃ kept its bulk's structure throughout"], "other_endings": [], "bonding": "shortest distance across 3.12 Å (Pa–I, the film's atom first); contacts within 1.17 times their covalent radii and 0.7 Å of both atoms' shortest: Pa–I 17.8 per nm² at 3.12–3.75 Å", "magnetism": ["bulk CrI₃ is ferromagnetic, with 3.2 µB on Cr and 3.0 µB for each formula unit, which came lowest from 8 collinear starts in VASP's r²SCAN before it was relaxed, by 2 meV for each magnetic atom; longer and non-collinear orders weren't tried, and the real crystal's may differ", "in our DFT code's spheres, which differ from VASP's, its magnetic atoms nearest the interface have 3.5 to 3.7 µB on Cr, against 3.1 µB on Cr at the bare face; inside the slab they have 3.1 µB on Cr", "CrI₃'s spin–orbit shifts are for one arbitrary direction of its spins", "with spins started as in the bulk, the joined cell has 80.3 µB, and its parts 72.0"], "moments_of_the_structures_atoms_bohr_magnetons": [-0.07, -0.07, -0.07, 3.07, 3.06, -0.07, -0.07, -0.07, -0.07, -0.07, -0.07, 3.07, 3.07, -0.07, -0.07, -0.07, -0.07, -0.07, -0.07, 3.07, 3.07, -0.07, -0.07, -0.07, -0.05, -0.07, -0.06, 3.64, 3.67, -0.04, -0.01, -0.03, -0.07, -0.07, -0.07, 3.07, 3.06, -0.07, -0.07, -0.07, -0.07, -0.07, -0.07, 3.07, 3.07, -0.07, -0.07, -0.07, -0.07, -0.07, -0.07, 3.07, 3.07, -0.07, -0.07, -0.07, -0.07, -0.06, -0.06, 3.63, 3.47, -0.02, -0.02, -0.04, -0.07, -0.07, -0.07, 3.07, 3.06, -0.07, -0.07, -0.07, -0.07, -0.07, -0.07, 3.07, 3.07, -0.07, -0.07, -0.07, -0.07, -0.07, -0.07, 3.07, 3.07, -0.07, -0.07, -0.07, -0.07, -0.05, -0.07, 3.65, 3.64, -0.02, -0.04, -0.02, 0.02, 0.01, 0.0, 0.02, 0.21, 0.0, 0.0, 0.0, -0.01, 0.25, -0.0, 0.0, 0.0, -0.01, 0.08, 0.01, -0.0, -0.0, 0.01, 0.02, 0.0, 0.0, 0.0, -0.0, 0.1, -0.0, 0.0, 0.01, -0.02, 0.35, -0.0, 0.0, 0.01, -0.02, 0.02, 0.0, 0.01, 0.01, 0.0, -0.0, 0.0, -0.0, 0.01, 0.01, 0.32, 0.0, 0.01, 0.01, -0.0, 0.47, 0.02, 0.01, -0.0, -0.01, 0.01, 0.01, 0.0, 0.0, 0.01, 0.09, -0.0, 0.01, 0.01, 0.0, 0.23], "structure": {"cell_A": [[10.337, 5.968, 0.0], [-10.337, 5.968, 0.0], [0.0, 0.0, 50.4]], "symbols": "I I I Cr Cr I I I I I I Cr Cr I I I I I I Cr Cr I I I I I I Cr Cr I I I I I I Cr Cr I I I I I I Cr Cr I I I I I I Cr Cr I I I I I I Cr Cr I I I I I I Cr Cr I I I I I I Cr Cr I I I I I I Cr Cr I I I I I I Cr Cr I I I Pa Pa Pa Pa Pa Pa Pa Pa Pa Pa Pa Pa Pa Pa Pa Pa Pa Pa Pa Pa Pa Pa Pa Pa Pa Pa Pa Pa Pa Pa Pa Pa Pa Pa Pa Pa Pa Pa Pa Pa Pa Pa Pa Pa Pa Pa Pa Pa Pa Pa Pa Pa Pa Pa Pa Pa Pa Pa Pa Pa Pa Pa Pa Pa Pa", "substrate_atoms": 96, "positions_from_the_learned_potential_A": [[-1.22, 6.07, 6.86], [-1.03, 9.95, 6.86], [2.24, 7.85, 6.86], [0.0, 7.96, 8.42], [3.45, 5.97, 8.43], [-2.23, 7.85, 9.99], [1.03, 9.94, 9.99], [1.2, 6.08, 9.99], [-4.66, 4.08, 13.52], [2.42, 7.96, 13.52], [-8.1, 5.86, 13.52], [0.0, 11.94, 15.08], [3.45, 9.95, 15.09], [-5.68, 5.86, 16.65], [4.47, 7.95, 16.65], [1.2, 10.06, 16.65], [2.23, 8.06, 20.19], [-1.03, 5.97, 20.19], [-1.2, 9.84, 20.19], [3.45, 9.95, 21.74], [-0.0, 7.96, 21.75], [1.22, 9.84, 23.31], [-5.87, 5.96, 23.31], [4.65, 8.07, 23.31], [-1.22, 6.07, 26.85], [-1.03, 9.95, 26.85], [2.24, 7.85, 26.85], [0.0, 7.96, 28.4], [3.45, 5.97, 28.42], [-2.23, 7.85, 29.97], [1.03, 9.94, 29.97], [1.2, 6.08, 29.97], [-8.11, 6.07, 6.86], [2.42, 3.98, 6.86], [-4.65, 7.85, 6.86], [-6.89, 7.96, 8.42], [-3.45, 5.97, 8.43], [1.22, 1.89, 9.99], [4.47, 3.97, 9.99], [-5.69, 6.08, 9.99], [-1.22, 10.05, 13.52], [-4.47, 7.96, 13.52], [5.69, 5.86, 13.52], [3.45, 5.97, 15.08], [6.89, 3.98, 15.09], [8.11, 5.86, 16.65], [-2.42, 7.95, 16.65], [4.65, 4.09, 16.65], [-4.66, 8.06, 20.19], [-7.92, 5.97, 20.19], [2.24, 3.87, 20.19], [-3.45, 9.95, 21.74], [3.45, 1.99, 21.75], [4.66, 3.88, 23.31], [7.92, 5.96, 23.31], [-2.24, 8.07, 23.31], [-8.11, 6.07, 26.85], [2.42, 3.98, 26.85], [-4.65, 7.85, 26.85], [-6.89, 7.96, 28.4], [-3.45, 5.97, 28.42], [1.22, 1.89, 29.97], [4.47, 3.97, 29.97], [-5.69, 6.08, 29.97], [5.68, 6.07, 6.86], [-4.47, 3.98, 6.86], [-1.2, 1.88, 6.86], [6.89, 7.96, 8.42], [10.34, 5.97, 8.43], [4.66, 7.85, 9.99], [-2.42, 3.97, 9.99], [8.1, 6.08, 9.99], [2.23, 4.08, 13.52], [-1.03, 2.0, 13.52], [-1.2, 5.86, 13.52], [-3.45, 5.97, 15.08], [-0.0, 3.98, 15.09], [1.22, 5.86, 16.65], [1.03, 1.98, 16.65], [-2.24, 4.09, 16.65], [-1.22, 2.09, 20.19], [5.87, 5.97, 20.19], [-4.65, 3.87, 20.19], [0.0, 3.98, 21.74], [-3.45, 1.99, 21.75], [-2.23, 3.88, 23.31], [1.03, 5.96, 23.31], [1.2, 2.1, 23.31], [5.68, 6.07, 26.85], [-4.47, 3.98, 26.85], [-1.2, 1.88, 26.85], [6.89, 7.96, 28.4], [10.34, 5.97, 28.42], [4.66, 7.85, 29.97], [-2.42, 3.97, 29.97], [8.1, 6.08, 29.97], [4.11, 6.03, 43.54], [3.71, 4.41, 40.95], [4.11, 6.02, 38.33], [4.31, 4.82, 35.6], [0.75, 7.97, 32.94], [-3.84, 9.7, 43.54], [-4.24, 8.08, 40.95], [-3.84, 9.69, 38.33], [-4.32, 8.46, 35.67], [3.25, 6.42, 32.84], [-1.46, 7.41, 43.54], [-1.86, 5.78, 40.95], [-1.46, 7.4, 38.33], [-1.29, 6.13, 35.44], [6.13, 3.99, 32.75], [0.93, 5.11, 43.54], [0.53, 3.49, 40.95], [0.93, 5.1, 38.33], [0.92, 3.28, 35.32], [-2.12, 7.25, 33.06], [3.32, 2.82, 43.54], [-7.42, 7.16, 40.95], [3.32, 2.81, 38.33], [-7.24, 7.28, 35.92], [0.54, 4.73, 32.9], [-4.64, 6.49, 43.54], [-5.04, 4.87, 40.95], [-4.64, 6.48, 38.33], [-4.58, 5.2, 35.78], [3.42, 3.15, 32.94], [-2.25, 4.19, 43.54], [-2.65, 2.57, 40.95], [-2.25, 4.19, 38.33], [-2.42, 2.87, 35.78], [-5.42, 6.47, 33.02], [0.13, 1.9, 43.54], [-0.27, 0.28, 40.95], [0.13, 1.89, 38.33], [-0.02, 0.23, 35.91], [-2.9, 4.22, 33.0], [-7.82, 5.57, 43.54], [2.12, 9.92, 40.95], [-7.82, 5.56, 38.33], [2.36, 9.92, 35.22], [-1.04, 1.69, 32.78], [-5.43, 3.28, 43.54], [4.5, 7.62, 40.95], [-5.43, 3.27, 38.33], [4.51, 8.05, 35.77], [-8.69, 6.39, 32.91], [7.29, 6.95, 43.54], [6.89, 5.33, 40.95], [7.29, 6.94, 38.33], [7.49, 5.78, 35.45], [-5.92, 3.64, 32.81], [-0.66, 10.62, 43.54], [-1.06, 9.0, 40.95], [-0.66, 10.61, 38.33], [-1.01, 9.08, 35.76], [6.43, 6.85, 33.14], [1.72, 8.33, 43.54], [1.32, 6.7, 40.95], [1.72, 8.32, 38.33], [1.5, 6.55, 35.95], [-0.74, 10.54, 32.88]], "relaxed_positions_A": [[-1.22, 6.07, 6.86], [-1.03, 9.95, 6.86], [2.24, 7.85, 6.86], [0.0, 7.96, 8.42], [3.45, 5.97, 8.43], [-2.23, 7.85, 9.99], [1.03, 9.94, 9.99], [1.2, 6.08, 9.99], [-4.66, 4.08, 13.52], [2.42, 7.96, 13.52], [-8.1, 5.86, 13.52], [0.0, 11.94, 15.08], [3.45, 9.95, 15.09], [-5.68, 5.86, 16.65], [4.47, 7.95, 16.65], [1.2, 10.06, 16.65], [2.23, 8.06, 20.19], [-1.03, 5.97, 20.19], [-1.2, 9.84, 20.19], [3.45, 9.95, 21.74], [0.0, 7.96, 21.75], [1.22, 9.84, 23.31], [-5.87, 5.96, 23.31], [4.65, 8.07, 23.31], [-1.16, 5.94, 26.75], [-1.13, 9.99, 26.8], [2.3, 8.02, 26.86], [-0.03, 7.99, 28.25], [3.45, 5.99, 28.28], [-2.33, 7.99, 29.96], [1.14, 10.01, 30.21], [1.2, 6.14, 30.1], [-8.11, 6.07, 6.86], [2.42, 3.98, 6.86], [-4.65, 7.85, 6.86], [-6.89, 7.96, 8.42], [-3.45, 5.97, 8.43], [1.22, 1.89, 9.99], [4.47, 3.97, 9.99], [-5.69, 6.08, 9.99], [-1.22, 10.05, 13.52], [-4.47, 7.96, 13.52], [5.69, 5.86, 13.52], [3.45, 5.97, 15.08], [6.89, 3.98, 15.09], [8.11, 5.86, 16.65], [-2.42, 7.95, 16.65], [4.65, 4.09, 16.65], [-4.66, 8.06, 20.19], [-7.92, 5.97, 20.19], [2.24, 3.87, 20.19], [-3.45, 9.95, 21.74], [3.45, 1.99, 21.75], [4.66, 3.88, 23.31], [7.92, 5.96, 23.31], [-2.24, 8.07, 23.31], [-8.04, 5.94, 26.79], [2.3, 3.96, 26.83], [-4.54, 7.95, 26.74], [-6.85, 7.91, 28.22], [-3.42, 5.98, 28.24], [1.19, 1.96, 30.12], [4.47, 3.93, 30.1], [-5.73, 5.9, 29.97], [5.68, 6.07, 6.86], [-4.47, 3.98, 6.86], [-1.2, 1.88, 6.86], [6.89, 7.96, 8.42], [10.34, 5.97, 8.43], [4.66, 7.85, 9.99], [-2.42, 3.97, 9.99], [8.1, 6.08, 9.99], [2.23, 4.08, 13.52], [-1.03, 2.0, 13.52], [-1.2, 5.86, 13.52], [-3.45, 5.97, 15.08], [0.0, 3.98, 15.09], [1.22, 5.86, 16.65], [1.03, 1.98, 16.65], [-2.24, 4.09, 16.65], [-1.22, 2.09, 20.19], [5.87, 5.97, 20.19], [-4.65, 3.87, 20.19], [0.0, 3.98, 21.74], [-3.45, 1.99, 21.75], [-2.23, 3.88, 23.31], [1.03, 5.96, 23.31], [1.2, 2.1, 23.31], [5.77, 5.99, 26.87], [-4.6, 4.04, 26.76], [-1.12, 1.99, 26.8], [6.93, 8.01, 28.26], [10.35, 5.99, 28.28], [4.73, 7.88, 30.15], [-2.22, 4.02, 29.97], [8.1, 5.98, 30.18], [4.04, 6.21, 43.55], [3.64, 4.59, 40.96], [4.04, 6.2, 38.34], [4.0, 4.55, 35.64], [1.08, 8.23, 32.95], [-3.91, 9.88, 43.55], [-4.31, 8.26, 40.96], [-3.91, 9.88, 38.34], [-4.06, 8.26, 35.66], [3.48, 6.17, 32.8], [-1.53, 7.59, 43.55], [-1.93, 5.97, 40.96], [-1.53, 7.58, 38.34], [-1.56, 5.93, 35.68], [6.07, 3.86, 32.89], [0.86, 5.29, 43.55], [0.46, 3.67, 40.96], [0.86, 5.29, 38.34], [0.82, 3.53, 35.54], [-2.02, 7.38, 33.01], [3.25, 3.0, 43.55], [-7.49, 7.34, 40.96], [3.25, 2.99, 38.34], [-7.19, 7.29, 35.66], [0.27, 5.02, 32.94], [-4.71, 6.67, 43.55], [-5.11, 5.05, 40.96], [-4.71, 6.66, 38.34], [-4.83, 5.01, 35.69], [2.92, 2.97, 32.91], [-2.32, 4.38, 43.55], [-2.72, 2.75, 40.96], [-2.32, 4.37, 38.34], [-2.37, 2.69, 35.66], [-5.15, 6.65, 32.97], [0.07, 2.08, 43.55], [-0.34, 0.46, 40.96], [0.06, 2.07, 38.34], [-0.04, 0.36, 35.63], [-2.9, 4.23, 33.01], [-7.89, 5.75, 43.55], [2.05, 10.1, 40.96], [-7.89, 5.74, 38.34], [2.26, 10.06, 35.58], [-0.69, 1.87, 32.81], [-5.5, 3.46, 43.55], [4.43, 7.8, 40.96], [-5.5, 3.45, 38.34], [4.68, 7.79, 35.63], [-8.43, 6.1, 32.82], [7.22, 7.13, 43.55], [6.82, 5.51, 40.96], [7.22, 7.12, 38.34], [7.09, 5.51, 35.62], [-6.08, 3.58, 32.89], [-0.73, 10.8, 43.55], [-1.13, 9.18, 40.96], [-0.73, 10.79, 38.34], [-0.86, 9.13, 35.64], [6.6, 7.12, 32.94], [1.66, 8.51, 43.55], [1.25, 6.88, 40.96], [1.66, 8.5, 38.34], [1.58, 6.8, 35.61], [-0.98, 10.58, 32.9]], "largest_force_eV_per_A": 0.647}, "notes_on_the_results": {"warnings": ["Relaxation hadn't settled in the joined cell (0.65 eV/Å)."]}, "run_times": ["structure search with the learned potential PET-MAD and D3 (161 atoms): 295 s on 16 vCPUs (AMD EPYC).", "r²SCAN+rVV10 potentials and edges of a bulk crystal in our DFT code (8 atoms): 17 s on 16 vCPUs (AMD EPYC).", "HSE06 band edges of a bulk crystal in our DFT code (8 atoms): 21 s on 16 vCPUs (AMD EPYC).", "r²SCAN+rVV10 relaxation of a slab in our DFT code, 3 runs (161 atoms): 24,896 to 32,914 s each on 60 vCPUs (AMD EPYC, Intel Xeon).", "r²SCAN+rVV10 single point of a slab in our DFT code (161 atoms): 9,922 s on 60 vCPUs (AMD EPYC).", "r²SCAN+rVV10 relaxation of a slab in our DFT code (96 atoms): 72 s on 16 vCPUs (AMD EPYC).", "r²SCAN+rVV10 single point of a slab in our DFT code (96 atoms): 74 s on 16 vCPUs (AMD EPYC).", "r²SCAN+rVV10 relaxation of a slab in our DFT code (65 atoms): 1,481 s on 16 vCPUs (AMD EPYC).", "r²SCAN+rVV10 single point of a slab in our DFT code (65 atoms): 689 s on 16 vCPUs (Intel Xeon)."]}